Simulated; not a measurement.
{"material": "P4/nmm LiOH(001) on I4/mmm Ba₂ZrS₄(001)", "family": "junctions of semiconductors and insulators", "design": {"substrate": "Ba2ZrS4", "film": "LiOH", "fit": 1}, "method": "One abrupt interface between two stoichiometric slabs in vacuum, at 0 K, with the film strained to the substrate. Indices are on the axes of each space group's standard setting. Each crystal was relaxed beforehand in r²SCAN+rVV10 in VASP. The learned potential PET-MAD ranked its faces and endings, and with D3 chose the arrangement, and but for magnetic metals and some other magnets set the film's thinning and inner displacements and each slab's far face, which DFT holds as they are. r²SCAN+rVV10 in our DFT code (PAW, 480 eV, dipole correction) relaxed up to 6 Å on each side of the interface, and the same atoms of each slab alone, for up to three pairs of endings. The values are those of the pair with the highest work of separation less the cost of its two cuts, which is the potential's less what the bare slabs gain in DFT. Band edges are those of the unstrained bulk crystals in HSE06, plus any spin–orbit shift from r²SCAN in VASP, lined up by the atoms' potentials in each slab's middle, and followed to the interface along any field there.", "check_against_measurements": {"summary": "The valence offsets were compared with published measurements on 103 pairs, whatever face was measured, and the conduction offsets on 40, many of them derived from measured gaps. They were 0.91 and 0.93 eV off (root mean square). Half of the valence offsets were within 0.38 eV, but 19 missed by over 1 eV, and the worst by 3.9 eV. Sorted afterwards, those with a face that is said to be made neutral by a partly filled plane, or with a warning of a field, did no better than predicting no change, and those with a gap of over 6 eV were about 1.2 eV off. The work and the dipole are unchecked. About a fifth of the library was added after this comparison: most of its magnets, ordered alloys and semimetals, every crystal of over 24 atoms, and those with Pr, Nd or a noble gas.", "properties": {"valence offset": {"bar": "missed, with a mean error in a change of 0.92 eV, against a bar of 0.35 and 1.76 for predicting no change", "least_change_taken_as_resolved": "0.95 eV"}, "conduction offset": {"bar": "missed, with a mean error in a change of 0.70 eV, against a bar of 0.35 and 1.42 for predicting no change", "least_change_taken_as_resolved": "0.95 eV"}}}, "known_limit": "Our DFT code often warns that a k-mesh, which is shifted off Γ, lacks the crystal's symmetry. For 107 bulk crystals with that warning, the HSE06 gaps were within 0.1 eV of VASP's. Its effect on the slabs is untested.", "warnings": ["Nothing tests how far the two crystals would react in time, or whether this interface could be grown. Other faces, endings or oxygen contents can give very different values."], "substrate": {"formula": "Ba2ZrS4", "space_group": "I4/mmm", "lattice_lengths_A": [4.958, 4.958, 15.764], "face": "(001)", "cells_in_the_ending": 1, "outer_planes_before_relaxing": "S, Ba at 0.3 Å, ZrS₂ at 2.6 Å", "on_the_relaxed_bare_face": "each element's outermost atom lies at a depth of 0.0 Å for S, 0.4 Å for Ba and 2.5 Å for Zr", "hse06_gap_eV": 1.36, "r2scan_rvv10_gap_without_spin_orbit_coupling_eV": 0.9, "spin_orbit_coupling_included": true, "bare_ionisation_energy_eV": 4.93, "bare_electron_affinity_eV": 3.57}, "film": {"formula": "LiOH", "space_group": "P4/nmm", "lattice_lengths_A": [3.505, 3.505, 4.086], "face": "(001)", "cells_in_the_ending": 1, "outer_planes_before_relaxing": "H, O at 1.0 Å, Li₂ at 1.8 Å, O at 2.6 Å", "on_the_relaxed_bare_face": "each element's outermost atom lies at a depth of 0.0 Å for H, 1.0 Å for O and 1.8 Å for Li", "note": "The lattice lengths are the unstrained crystal's, and the bare levels the strained film's.", "hse06_gap_eV": 6.19, "r2scan_rvv10_gap_without_spin_orbit_coupling_eV": 4.93, "spin_orbit_coupling_included": false, "bare_ionisation_energy_eV": 6.02, "bare_electron_affinity_eV": -0.16}, "fit": "2 cells of LiOH(001) on 1 of Ba₂ZrS₄(001), with [1-10] along [010], in 24.6 Å² and 81 atoms; the film is strained by +0.1% and +0.1% in the plane and +0.1% along its normal", "values": {"valence_offset_eV": -2.19, "conduction_offset_eV": 2.63, "work_of_separation_J_per_m2": 0.52, "shortest_distance_across_A": 2.1, "interface_dipole_eV": -1.1, "alignment": "straddling (type I), with the lower conduction edge in Ba₂ZrS₄ and the higher valence edge in Ba₂ZrS₄"}, "standard_errors": {}, "definitions": {"valence_offset_eV": "The film's valence edge less the substrate's.", "conduction_offset_eV": "The film's conduction edge less the substrate's.", "work_of_separation_J_per_m2": "The energy to part the interface into two relaxed slabs, with the film still strained.", "shortest_distance_across_A": "The shortest distance between an atom of the substrate and one of the film.", "interface_dipole_eV": "How far joining raises the film's levels against the substrate's, from where a common vacuum level puts them."}, "search": ["the learned potential PET-MAD, with D3's dispersion, relaxed 32 placings, and has a work of separation of 0.59 J/m² for this one", "Ba₂ZrS₄ ends, before relaxing and in one cell of its face, in S, Ba at 0.3 Å, ZrS₂ at 2.6 Å", "LiOH ends, before relaxing and in one cell of its face, in H, O at 1.0 Å, Li₂ at 1.8 Å, O at 2.6 Å"], "other_endings": [], "bonding": "shortest distance across 2.10 Å (H–S, the film's atom first); contacts within 1.17 times their covalent radii and 0.7 Å of both atoms' shortest: O–Ba 8.1 per nm² at 3.11–3.12 Å, Li–Ba 4.1 per nm² at 3.51 Å", "structure": {"cell_A": [[4.958, 0.0, 0.0], [0.0, 4.958, 0.0], [0.0, 0.0, 56.0]], "symbols": "S Ba Zr S S Ba S S Ba Zr S S Ba S S Ba Zr S S Ba S H O Li Li O H H O Li Li O H H O Li Li O H H O Li Li O H H O Li Li O H H O Li Li O H H O Li Li O H H O Li Li O H H O Li Li O H H O Li Li O H", "substrate_atoms": 21, "positions_from_the_learned_potential_A": [[4.95, 4.95, 6.89], [2.49, 2.48, 7.32], [0.0, 4.96, 9.42], [2.48, 4.96, 9.46], [0.01, 2.48, 9.46], [2.48, 2.48, 11.7], [0.0, 0.0, 12.04], [2.48, 2.48, 14.76], [0.0, 0.0, 15.1], [2.48, 2.48, 17.34], [4.96, 2.48, 17.34], [2.48, 4.96, 17.34], [4.96, 4.96, 19.58], [2.48, 2.48, 19.92], [4.96, 4.96, 22.64], [2.48, 2.48, 22.99], [4.94, 0.01, 25.21], [2.47, 0.01, 25.24], [4.95, 2.48, 25.24], [2.39, 2.58, 27.57], [0.06, 4.89, 27.75], [3.54, 1.4, 49.11], [3.54, 1.41, 48.16], [2.3, 2.65, 47.32], [2.3, 0.17, 47.32], [1.06, 1.41, 46.47], [1.05, 1.4, 45.51], [3.53, 1.41, 45.04], [3.53, 1.41, 44.09], [2.29, 2.65, 43.24], [2.29, 0.17, 43.24], [1.05, 1.41, 42.4], [1.06, 1.41, 41.44], [3.53, 1.41, 40.96], [3.53, 1.41, 39.99], [2.29, 2.65, 39.15], [2.29, 0.17, 39.15], [1.05, 1.41, 38.31], [1.06, 1.41, 37.34], [3.53, 1.41, 36.86], [3.53, 1.41, 35.9], [2.29, 2.65, 35.06], [2.29, 0.17, 35.06], [1.05, 1.41, 34.22], [1.06, 1.43, 33.26], [3.54, 1.38, 32.8], [3.54, 1.4, 31.84], [2.29, 2.64, 31.06], [2.3, 0.16, 30.98], [1.12, 1.48, 30.16], [0.77, 1.04, 29.35], [1.06, 3.88, 49.11], [1.06, 3.89, 48.16], [4.78, 0.17, 47.32], [4.78, 2.65, 47.32], [3.54, 3.89, 46.47], [3.53, 3.88, 45.51], [1.05, 3.89, 45.04], [1.05, 3.89, 44.09], [4.77, 0.17, 43.24], [4.77, 2.65, 43.24], [3.53, 3.89, 42.4], [3.54, 3.89, 41.44], [1.05, 3.89, 40.96], [1.05, 3.89, 39.99], [4.77, 0.17, 39.15], [4.77, 2.65, 39.15], [3.53, 3.89, 38.31], [3.54, 3.89, 37.34], [1.05, 3.89, 36.86], [1.05, 3.89, 35.9], [4.77, 0.17, 35.06], [4.77, 2.65, 35.06], [3.53, 3.89, 34.22], [3.5, 3.87, 33.26], [1.03, 3.9, 32.8], [1.06, 3.88, 31.84], [4.78, 0.16, 31.11], [4.78, 2.64, 30.98], [3.46, 3.81, 30.15], [3.91, 4.17, 29.35]], "relaxed_positions_A": [[4.95, 4.95, 6.89], [2.49, 2.48, 7.32], [0.0, 4.96, 9.42], [2.48, 4.96, 9.46], [0.01, 2.48, 9.46], [2.48, 2.48, 11.7], [0.0, 0.0, 12.04], [2.48, 2.48, 14.76], [0.0, 0.0, 15.1], [2.48, 2.48, 17.34], [4.96, 2.48, 17.34], [2.48, 4.96, 17.34], [4.96, 4.96, 19.58], [2.48, 2.48, 19.92], [4.96, 4.96, 22.64], [2.48, 2.48, 22.99], [4.94, 0.01, 25.2], [2.47, 0.01, 25.23], [4.94, 2.49, 25.23], [2.42, 2.53, 27.56], [0.02, 4.93, 27.75], [3.53, 1.4, 49.22], [3.54, 1.41, 48.26], [2.29, 2.65, 47.42], [2.29, 0.17, 47.42], [1.06, 1.41, 46.58], [1.05, 1.4, 45.62], [3.52, 1.41, 45.15], [3.53, 1.41, 44.19], [2.29, 2.65, 43.35], [2.29, 0.17, 43.35], [1.05, 1.41, 42.51], [1.05, 1.41, 41.54], [3.53, 1.41, 41.06], [3.53, 1.41, 40.1], [2.29, 2.65, 39.26], [2.29, 0.17, 39.25], [1.05, 1.41, 38.41], [1.05, 1.41, 37.45], [3.53, 1.41, 36.97], [3.53, 1.41, 36.0], [2.29, 2.65, 35.16], [2.29, 0.17, 35.16], [1.05, 1.41, 34.32], [1.06, 1.42, 33.36], [3.54, 1.39, 32.85], [3.54, 1.4, 31.89], [2.3, 2.64, 31.08], [2.3, 0.16, 31.03], [1.13, 1.47, 30.19], [0.78, 1.05, 29.38], [1.05, 3.88, 49.22], [1.06, 3.89, 48.26], [4.77, 0.17, 47.42], [4.77, 2.65, 47.42], [3.54, 3.89, 46.58], [3.53, 3.88, 45.62], [1.04, 3.89, 45.15], [1.05, 3.89, 44.19], [4.77, 0.17, 43.35], [4.77, 2.65, 43.35], [3.53, 3.89, 42.51], [3.53, 3.89, 41.54], [1.05, 3.89, 41.06], [1.05, 3.89, 40.1], [4.77, 0.17, 39.26], [4.77, 2.65, 39.25], [3.53, 3.89, 38.41], [3.53, 3.89, 37.45], [1.05, 3.89, 36.97], [1.05, 3.89, 36.0], [4.77, 0.17, 35.16], [4.77, 2.65, 35.16], [3.53, 3.89, 34.32], [3.52, 3.88, 33.36], [1.06, 3.88, 32.86], [1.06, 3.88, 31.89], [4.78, 0.16, 31.14], [4.79, 2.64, 31.03], [3.48, 3.81, 30.19], [3.89, 4.17, 29.38]], "largest_force_eV_per_A": 0.04}, "run_times": ["structure search with the learned potential PET-MAD and D3 (81 atoms): 194 s on 16 vCPUs (Intel Xeon).", "r²SCAN+rVV10 potentials and edges of a bulk crystal in our DFT code, 2 runs (6 to 7 atoms): 3 to 7 s each on 16 vCPUs (AMD EPYC).", "HSE06 band edges of a bulk crystal in our DFT code, 2 runs (6 to 7 atoms): 5 to 10 s each on 16 vCPUs (AMD EPYC).", "r²SCAN+rVV10 relaxation of a slab in our DFT code, 3 runs (21 to 81 atoms): 26 to 179 s each on 16 vCPUs (AMD EPYC, Intel Xeon).", "r²SCAN+rVV10 single point of a slab in our DFT code, 3 runs (21 to 81 atoms): 17 to 46 s each on 16 vCPUs (Intel Xeon)."]}